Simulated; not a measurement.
{"series": "Pairs of Cd on a site of Ga with a defect on a site of Ga in wurtzite GaN, at the charge -2", "what_changes": "the partner", "about": "These values are gathered from the members' own records, and the series may have further members that aren't given here. A pair of members is compared in the methods that have both. The methods disagree on it if two put it in opposite orders, each by more than any stated margin, and it's otherwise too close to tell if one is within that margin. Signs are counted likewise. A percentage is null where the mean size is within the margin. Agreement between methods doesn't show that they're right.", "quantities": [{"quantity": "the relaxation volume with the Fermi level tied to the valence band's edge, in Å³", "methods_and_checks": ["Plane-wave PAW DFT, from supercells' stresses, with each method on its own lattice. Against measurements, and as a share of their mean size, HSE06 missed the volumes of 12 dopants in Si, Ge, GaAs and diamond by 20% on average, the pressure shifts of 16 levels in Si, Ge, GaAs and InP by 19%, and the traceless dipoles of 6 defects in Si and diamond by 26%, with every clear sign right. Most of those levels' shifts are largely the band's own. No other host was checked, and so no oxide or nitride."], "members": [{"member": "Be on a site of Ga", "note": "In the search this pair lay above its separated parts at every Fermi level, so it isn't bound, and would last only while they can't move.", "HSE06": 2.3, "DD-r²SCAN": 2.5, "r²SCAN": 2.0}, {"member": "Mg on a site of Ga", "note": "In the search this pair lay above its separated parts at every Fermi level, so it isn't bound, and would last only while they can't move.", "HSE06": 12.3, "DD-r²SCAN": 12.2, "r²SCAN": 11.9}, {"member": "Zn on a site of Ga", "note": "In the search this pair lay above its separated parts at every Fermi level, so it isn't bound, and would last only while they can't move.", "HSE06": 11.4, "DD-r²SCAN": 11.1, "r²SCAN": 10.7}], "agreement": {"margin": 0.7, "all methods": {"on_each_member's_sign": {"agree": 3, "disagree": 0}, "on_each_pair's_order": {"agree": 3, "disagree": 0}}, "DD-r²SCAN against HSE06": {"on_each_member's_sign": {"agree": 3, "disagree": 0}, "on_each_pair's_order": {"agree": 3, "disagree": 0}, "mean_difference": -0.0667, "mean_absolute_difference_as_percent_of_the_mean_size": 2.3, "mean_absolute_difference_in_changes_between_members_as_percent_of_their_mean_size": 5.0}, "r²SCAN against HSE06": {"on_each_member's_sign": {"agree": 3, "disagree": 0}, "on_each_pair's_order": {"agree": 3, "disagree": 0}, "mean_difference": -0.467, "mean_absolute_difference_as_percent_of_the_mean_size": 5.4, "mean_absolute_difference_in_changes_between_members_as_percent_of_their_mean_size": 4.0}}}]}